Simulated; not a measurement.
{"property": "energy of slip along a plane", "host": "HfC", "host_structure": "rock-salt", "slip": "slip by 1/2[1 -1 0] on (1 1 1)", "series": ["The slip by 1/2[1 -1 0] on (1 1 1) in rock-salt crystals", "Slip in rock-salt HfC"], "definition": "It's the generalised stacking-fault energy: the excess over the perfect crystal, for each unit of area, as the crystal above a plane slips on that below. Its highest value is the unstable fault energy, and isn't a dislocation's Peierls barrier. On the straight path the atoms and the cell relax only along the normal. Its second half mirrors its first. On the free path they also relax sideways, at right angles to the vector. No atom relaxes along the vector, and the plane keeps its smallest cell, so a lower route may exist.", "method": "r²SCAN, with plane waves and PAW, in a leaning periodic cell of 16 atoms with no vacuum, and one slip plane in its 21 Å. The learned potential PET-MAD mapped 121 shifts, up to 1.1 Å to either side of the straight path. Its lowest route gave the free path's starts. The plane waves faded out smoothly about a cutoff of 390 eV, with Gaussian smearing of 0.2 eV, and energies are taken to zero width. It was relaxed on 10×10×2 k-points, and its energy is on 17×17×2. The DFT code's search for lower electronic states ran on each final structure, and included magnetic ones. PBEsol, RPBE and LDA repeated the highest points as single points on r²SCAN's structures, at 390, 390 and 390 eV. The structures were scaled by 0.993 for PBEsol, 1.008 for RPBE and 0.986 for LDA, which brings the pure host to that functional's own volume. There is no spin–orbit coupling, and no vibration or temperature. Neighbours are listed out to 2.83 Å, or to 1.22 times the nearest one's distance if that is more.", "known_errors": "The energy of slip hasn't been checked against measurements. Cells half as long again moved six curves' tops by 0.3% on average. A search on a wider grid, with about four times the points, found no lower unbroken path for any of 20 curves drawn at random.", "geometry_r2SCAN": {"vector_in_the_printed_cells_ang": [1.641, -2.842, 0.0], "its_length_ang": 3.282, "gap_between_the_atomic_planes_ang": 1.34}, "straight_path": {"highest_energy_mJ_per_m2": {"r2SCAN": 3639, "PBEsol": 3754, "RPBE": 3321, "LDA": 3899}, "agreement": "The methods agree on the sign. They span 578, or 16% of their mean size.", "its_share_of_the_vector": 0.5, "steepest_slope_r2SCAN_GPa": 34.7, "curve_r2SCAN": {"share_of_the_vector": [0.083, 0.167, 0.25, 0.333, 0.417, 0.5], "energy_mJ_per_m2": [366, 1209, 2143, 2939, 3460, 3639], "restoring_stress_GPa": [24.78, 34.35, 32.71, 24.66, 13.0, 0.0], "expansion_along_the_normal_ang": [0.04, 0.12, 0.22, 0.29, 0.34, 0.36], "shortest_distance_across_the_plane_ang": ["Hf–C 2.17", "Hf–C 2.10", "Hf–C 2.08", "Hf–C 2.07", "Hf–C 2.07", "Hf–C 2.07"]}, "at_the_highest_point_r2SCAN": {"on_the_coarser_mesh_mJ_per_m2": 3638, "nearest_inequivalent_atoms": [{"element": "Hf", "height_ang": -3.57, "neighbours_ang": "3 C at 2.290, 3 C at 2.365", "bader_charge_e": 2.06}, {"element": "C", "height_ang": -2.15, "neighbours_ang": "3 Hf at 2.260, 3 Hf at 2.365", "bader_charge_e": -2.13}, {"element": "Hf", "height_ang": -0.92, "neighbours_ang": "1 C at 2.071, 3 C at 2.260", "bader_charge_e": 1.92}, {"element": "C", "height_ang": 0.92, "neighbours_ang": "1 Hf at 2.071, 3 Hf at 2.268", "bader_charge_e": -1.85}, {"element": "Hf", "height_ang": 2.17, "neighbours_ang": "3 C at 2.268, 3 C at 2.333", "bader_charge_e": 2.09}, {"element": "C", "height_ang": 3.53, "neighbours_ang": "3 Hf at 2.325, 3 Hf at 2.333", "bader_charge_e": -2.03}], "cell_ang": [[3.282, 0.0, 0.0], [1.641, 2.842, 0.0], [0.82, 0.474, 21.796]], "atoms_ang": ["C 3.282 1.895 0.778", "Hf 1.641 0.947 2.111", "C 4.922 2.842 3.461", "Hf 3.282 1.895 4.775", "C 1.641 0.947 6.149", "Hf 4.922 2.842 7.435", "C 3.282 1.895 8.851", "Hf 1.641 0.947 10.084", "C 2.461 1.421 11.925", "Hf 0.820 0.474 13.172", "C 4.102 2.368 14.534", "Hf 2.461 1.421 15.882", "C 0.820 0.474 17.212", "Hf 4.102 2.368 18.565", "C 2.461 1.421 19.893", "Hf 0.820 0.474 21.238"]}}, "free_path": "It leapt 2.3 Å sideways between two points, past a ridge that wasn't calculated, so it gives no barrier.", "perfect_crystal_r2SCAN": {"space_group": "Fm-3m (225)", "unstrained_cell_to_which_the_indices_refer": {"a_ang": 4.641, "b_ang": 4.641, "c_ang": 4.641, "alpha": 90.0, "beta": 90.0, "gamma": 90.0}, "bulk_modulus_at_fixed_shape_and_sites_GPa": 245, "atoms": [{"element": "C", "neighbours_ang": "6 Hf at 2.320", "bader_charge_e": -2.07}, {"element": "Hf", "neighbours_ang": "6 C at 2.320", "bader_charge_e": 2.07}]}, "run_times": ["r²SCAN relaxation of the perfect crystal, in the DFT code (2 atoms): 18 s on 8 vCPUs (AMD EPYC).", "a search of paths of slip on the learned potential PET-MAD (10 atoms): 31 s on 16 vCPUs (AMD EPYC).", "r²SCAN single points of the perfect crystal, in the DFT code (16 atoms): 709 s on 8 vCPUs (Intel Xeon).", "r²SCAN relaxations and single points along a slip, in the DFT code, 3 runs (16 atoms): 184 to 11,356 s each on 16 vCPUs (AMD EPYC, AMD EPYC 9755, Intel Xeon).", "PBEsol search for the perfect crystal's volume, in the DFT code (2 atoms): 9 s on 8 vCPUs (AMD EPYC 9755).", "PBEsol single points on r²SCAN's structures, in the DFT code (16 atoms): 266 s on 16 vCPUs (AMD EPYC 9755).", "RPBE search for the perfect crystal's volume, in the DFT code (2 atoms): 9 s on 8 vCPUs (AMD EPYC 9755).", "RPBE single points on r²SCAN's structures, in the DFT code (16 atoms): 244 s on 16 vCPUs (AMD EPYC 9755).", "LDA search for the perfect crystal's volume, in the DFT code (2 atoms): 8 s on 8 vCPUs (AMD EPYC 9755).", "LDA single points on r²SCAN's structures, in the DFT code (16 atoms): 215 s on 16 vCPUs (AMD EPYC 9755)."]}